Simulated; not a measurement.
{"formula": "NaBr3", "space_group": "Pnma", "property": "effective masses", "method": {"name": "r²SCAN+rVV10 without spin–orbit coupling or phonons, as the bare bands' conductivity masses, averaged over each edge's carriers at 300 K", "program": "The DFT code and BoltzTraP2 26.3.1"}, "notes": ["A carrier's mass is the harmonic mean over directions.", "The distance to the next band is the least at one k-point, among the states within 0.1 eV of the edge.", "Coordinates of k are in the reciprocal axes of the conventional cell.", "The remaining notes are on the crystal's structure and ground state.", "The gap of a halide in r²SCAN+rVV10 is typically 25 to 35% too narrow, by our tests."], "caution": "Some of these results are doubtful; see the notes after them.", "structure": {"cell": {"a": 8.82, "b": 5.718, "c": 9.945}, "sites": [["Na", "4c", 0.152, 0.25, 0.0495], ["Br", "4c", 0.1429, 0.25, 0.4456], ["Br", "4c", 0.3778, 0.25, 0.6161], ["Br", "4c", 0.4261, 0.25, 0.2136]], "relaxed_in": "r²SCAN+rVV10", "starting_structure": "a guess, made by putting other elements into another crystal's structure, and relaxing or resizing it with learned potentials"}, "values": {"electron_mass_mₑ": 5.2, "electron_masses_by_direction_mₑ": {"along c": 4.0, "along a": 5.7, "along b": 6.7}, "electron_density_of_states_mass_mₑ": 7.4, "effective_density_of_conduction_states_at_300_K_per_cm3": 5.1e+20, "conduction_bottom_at": "zone-boundary point k = (0.5, 0, 0)", "distance_to_the_next_conduction_band_eV": 0.0, "hole_mass_mₑ": 3.9, "hole_masses_by_direction_mₑ": {"along a": 2.6, "along c": 5.2, "along b": 5.4}, "hole_density_of_states_mass_mₑ": 4.9, "effective_density_of_valence_states_at_300_K_per_cm3": 2.7e+20, "valence_top_at": "Γ", "distance_to_the_next_valence_band_eV": 0.0}, "ground_state": {"method": "r²SCAN+rVV10", "program": "dft", "energy_above_hull_meV_per_atom": 57, "magnetic_order": "none"}, "notes_on_the_results": {"notes": ["Two bands meet at the conduction bottom, to within 5 meV."], "on_the_method": {"known_error": "We have no test on bands as narrow as its electrons' and holes', whose masses depend strongly on the functional, and whose real carriers often hop as small polarons."}}, "run_times": {"this_property": ["r²SCAN+rVV10 single point with band energies, 5 runs (16 atoms, 24 k-points): from 7 s (bands at 30 k-points) to 19 s (bands at 181 k-points) on 16 vCPUs, summing to 68 s.", "r²SCAN+rVV10 single point with band energies (16 atoms, 24 k-points, bands at 2 k-points): 8 s on 4 vCPUs (AMD EPYC).", "BoltzTraP2, band interpolation and Boltzmann transport (16 atoms, 12 bands, 366 irreducible k-points): 8 s on 4 vCPUs (Intel Xeon).", "Together these used 19 vCPU-minutes."]}}